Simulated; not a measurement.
{"property": "ideal shear strength", "host": "PtAl2", "host_structure": "fluorite-type", "load": "shear on (1 1 1) along [1 -1 0]", "series": ["Ideal strengths of fluorite-type PtAl2", "The ideal strength of fluorite-type crystals in shear on (1 1 1) along [1 -1 0]"], "definition": "The crystal's (1 1 1) planes, whose normal is z, are sheared evenly towards [1 -1 0], which is x, with its atoms and the other five stresses relaxed. The ideal strength is the first peak of the true stress against the engineering strain, along a path that keeps the cell's periodicity and the symmetry that the load leaves. It is an upper bound for a crystal with no defects, and real ones usually fail far below it.", "method": "r²SCAN, PBEsol and RPBE each relaxed the crystal and followed its own path, in VASP 6.6.1 (a patched build), in a cell of 3 atoms with 2,744 k-points and Methfessel–Paxton smearing of 0.2 eV. All values are from plane waves to 600 eV and the PAW datasets Pt_sv_GW and Al. Stresses were corrected for the basis's Pulay stress. An optimiser of ours relaxed whatever the load's symmetry leaves free, until what was left should change the stress by about 1% or 0.02 GPa, though a point, even the peak, can be some 6% high where the crystal is about to give way. The highest point was then nudged, within that symmetry, and relaxed again more tightly. A fall of under 2% or 0.12 GPa isn't counted as a peak. The peak is the highest calculated point, so its strain can be off by half a step, and its stress can be about 2% low. The runs had no spin, and at the highest stress a start from parallel moments found no lower state. r²SCAN's path was tested near its highest stress, and further back if it was unstable there. The test took the phonons by finite displacements (Phonopy), at the 8 wavevectors of a supercell of 24 atoms with 160 k-points, and long waves in every direction from the elastic constants under that stress. It misses instabilities at other wavevectors, and any that has healed by that strain. Wavevectors are in the conventional cell's reciprocal vectors. There is no spin–orbit coupling, zero-point motion or temperature.", "known_errors": "On the cases calculated so far, the main method missed its check against published measurements, most of them taken from abstracts or at second hand: a crystal's lowest limit in shear differed from the stress at an indenter's first pop-in by 38% (1.9 GPa) at the median of 22 crystals, and was the higher in 12, and the order was right in 83% of the pairs whose measurements differ by over 30%. In a sample of cases, a finer k-mesh with less smearing moved most peaks by under 1%, but several metals' by up to 7%. Where a curve pauses, the mesh can also decide whether that pause counts as the first peak, and so change the value severalfold. Single points in a second code, our DFT code, on the same structures gave most peak stresses within 2%, and all over 1 GPa within 6%. A metal's first slope is less certain than its peak. ", "peak_stress_GPa": {"r2SCAN": 3.23, "PBEsol": 2.96, "RPBE": 2.74}, "agreement": "The methods span 0.49 GPa, or 16% of their mean size.", "strain_at_the_peak_percent": {"r2SCAN": 11.4, "PBEsol": 11.3, "RPBE": 11.4}, "how_the_path_ends": {"r2SCAN, PBEsol and RPBE": "The stress passes through a smooth peak."}, "earlier_instability": "In r²SCAN the path becomes unstable at about 9.2% strain and 2.94 GPa, which is 91% of its highest stress, by a soft phonon at q = (0.5, -0.5, -0.5). Beyond that the crystal would leave this path. It may fail there, or turn into a less symmetric form that carries more, which wasn't followed.", "peak_stress_over_modulus_under_this_load_r2SCAN": 0.081, "unstrained_crystal": {"space_group": "Fm-3m (225)", "conventional_cell_to_which_the_indices_refer": {"r2SCAN": {"a_ang": 5.899}, "PBEsol": {"a_ang": 5.896}, "RPBE": {"a_ang": 5.977}}, "modulus_under_this_load_from_the_elastic_constants_r2SCAN_GPa": 40, "the_same_from_a_parabola_through_the_path's_first_three_points_r2SCAN_GPa": 40, "structure_r2SCAN": {"cell_ang": [[-2.086, -1.204, 3.406], [2.086, -1.204, 3.406], [0.0, 2.408, 3.406]], "atoms_ang": ["Pt 0.000 0.000 0.000", "Al 0.000 0.000 2.554", "Al 0.000 0.000 7.663"]}}, "path_r2SCAN": {"columns": ["strain_percent", "stress_GPa", "energy_meV_per_atom", "volume_change_percent", "strain_along_z_percent", "the_Al–Al_bond_that_stretches_most_ang"], "rows": ["0.0 | 0.0 | 0.0 | 0.0 | 0.0 | 2.949", "1.4 | 0.56 | 0.4 | 0.0 | 0.0 | 2.977", "3.5 | 1.37 | 2.6 | 0.0 | -0.1 | 3.023", "7.0 | 2.53 | 10.0 | 0.0 | -0.6 | 3.12", "8.8 | 2.86 | 15.1 | -0.1 | -1.1 | 3.183", "10.5 | 3.15 | 20.7 | -0.2 | -1.7 | 3.249", "11.4 | 3.23 | 23.6 | -0.3 | -2.0 | 3.284", "12.2 | 3.21 | 26.7 | -0.3 | -2.4 | 3.322", "14.0 | 2.83 | 32.4 | -0.6 | -3.5 | 3.406"]}, "tests_of_stability_r2SCAN": {"columns": ["strain_percent", "lowest_phonon", "stiffness_of_the_softest_long_wave_GPa"], "rows": ["7.0 | 1.38 THz at q = (0.5, -0.5, -0.5) | 15.9", "8.8 | 0.68 THz at q = (0.5, -0.5, -0.5) | 9.5", "10.5 | 1.16i THz at q = (0.5, -0.5, -0.5) | 7.5"]}, "path_PBEsol_strain_percent_and_stress_GPa": "0.0 0.0; 1.4 0.53; 3.5 1.3; 7.0 2.36; 8.8 2.67; 10.5 2.91; 11.3 2.96; 12.2 2.9; 14.0 2.5", "path_RPBE_strain_percent_and_stress_GPa": "0.0 0.0; 1.4 0.47; 3.5 1.15; 7.0 2.13; 8.8 2.44; 10.5 2.67; 11.4 2.74; 12.2 2.73; 14.0 2.46", "at_the_highest_stress_r2SCAN": {"space_group": "P-1 (2)", "stresses_xx_yy_zz_yz_xz_xy_GPa_tension_positive": [0.0, 0.0, 0.0, 0.0, 3.23, 0.0], "bonds_in_the_cell_with_their_lengths_unstrained_and_here_ang": ["1 Al–Al: 2.95 to 3.28", "2 Pt–Al: 2.55 to 2.58", "2 Pt–Al: 2.55 to 2.57", "2 Pt–Al: 2.55 to 2.56", "1 Al–Al: 2.95 to 2.94", "2 Pt–Al: 2.55 to 2.54", "1 Al–Al: 2.95 to 2.92", "1 Al–Al: 2.95 to 2.91", "1 Al–Al: 2.95 to 2.86", "1 Al–Al: 2.95 to 2.81"], "structure": {"cell_ang": [[-1.719, -1.103, 3.337], [2.483, -1.103, 3.337], [0.398, 2.547, 3.337]], "atoms_ang": ["Pt 0.000 0.000 0.000", "Al 0.362 0.118 2.538", "Al 0.800 0.223 7.474"]}}, "run_times": ["r²SCAN relaxation of the crystal, in VASP (3 atoms): 270 s on 16 vCPUs (AMD EPYC).", "r²SCAN relaxations along the path, in VASP, 4 runs (3 atoms): 1,094 to 1,531 s each on 16 vCPUs (AMD EPYC).", "r²SCAN single point at the peak, and a trial of moments, in VASP (3 atoms): 741 s on 16 vCPUs (AMD EPYC).", "r²SCAN phonons and stiffness of the unstrained crystal, in VASP (24 atoms): 1,418 s on 32 vCPUs (AMD EPYC).", "r²SCAN phonons and stiffness of the strained crystal, in VASP, 3 runs (24 atoms): 8,093 to 10,957 s each on 32 vCPUs (AMD EPYC).", "PBEsol relaxation of the crystal, in VASP (3 atoms): 20 s on 16 vCPUs (Intel Xeon).", "PBEsol relaxations along the path, in VASP, 2 runs (3 atoms): 671 to 1,260 s each on 16 vCPUs (AMD EPYC).", "RPBE relaxation of the crystal, in VASP (3 atoms): 33 s on 16 vCPUs (AMD EPYC).", "RPBE relaxations along the path, in VASP (3 atoms): 1,384 s on 16 vCPUs (Intel Xeon)."]}